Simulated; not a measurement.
{"formula": "Fr3Cu3Sb2", "space_group": "R-3m", "property": "band gap", "method": {"name": "HSE06, without phonons or spin–orbit coupling, but for the values that name the coupling", "program": "dft", "known_error": "In our tests on 80 compounds of Cu or Ag, HSE06 missed the measured gap by 0.35 eV on average, and was usually too narrow."}, "notes": ["The change that spin–orbit coupling makes to the gap is from HSE06 made self-consistent with it.", "Coordinates of k are in the reciprocal axes of the conventional cell.", "The remaining notes are on the crystal's structure and ground state.", "Nearly all the compounds of Fr from which the hull is built are copies of like elements' compounds, so a missing competing phase is likelier than usual."], "caution": "The crystal's structure or ground state is in some doubt; see the notes after the results.", "values": {"band_gap_eV": 1.82, "gap_type": "direct", "valence_top_at": "zone-boundary point k = (0, 0.5, 1)", "conduction_bottom_at": "zone-boundary point k = (0, 0.5, 1)", "least_direct_gap_eV": 1.82, "band_gap_with_spin_orbit_eV": 1.81, "least_direct_gap_with_spin_orbit_eV": 1.81}, "structure": {"cell": {"a": 6.64, "c": 22.201}, "sites": [["Fr", "3a", 0, 0, 0], ["Fr", "6c", 0, 0, 0.4133], ["Cu", "9d", 0.5, 0, 0.5], ["Sb", "6c", 0, 0, 0.2389]], "relaxed_in": "r²SCAN+rVV10", "starting_structure": "a guess, made by putting other elements into a known structure and scaling its cell"}, "ground_state": {"method": "r²SCAN+rVV10", "program": "dft", "energy_above_hull_meV_per_atom": 112, "band_gap_eV": 1.41, "band_gap_with_spin_orbit_eV": 1.41, "magnetic_order": "none"}, "notes_on_the_results": {"notes": ["The remaining notes are on the crystal's structure and ground state.", "The crystal's relaxation moved far from the starting structure."]}, "run_times": {"this_property": ["HSE06 single point (8 atoms, 4×4×4 k-mesh): 24 s on 16 vCPUs (Intel Xeon).", "HSE06 single point with band energies (8 atoms, 16 k-points, bands at 1 k-point): 29 s on 16 vCPUs (Intel Xeon).", "HSE06+SOC single point with band energies (8 atoms, 16 k-points, bands at 1 k-point): 5.8 min on 32 vCPUs (Intel Xeon).", "Together these used 3.3 vCPU-hours."]}}